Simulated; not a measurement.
{"subject": "Diffusion of N along the Σ9 (114)[1-10] symmetric tilt boundary of Rh (fcc)", "series": ["Solutes and the host's own atoms diffusing along the Σ9 (114)[1-10] symmetric tilt boundary of Rh (fcc), in which the moving element changes", "Diffusion of N along grain boundaries of Rh (fcc), in which the boundary changes", "Diffusion of N along the Σ9 (114)[1-10] symmetric tilt boundary of metals, in which the host changes"], "method": "Plane-wave PAW r²SCAN, at a cutoff of 510 eV, with no spin–orbit coupling, zero-point energy, tunnelling or entropy. The periodic cell has 216 sites and one defect, 10.7 Å from its images. Its size is fixed, as are the atoms at its second boundary, 12.3 Å away. The perfect crystal's cell has 108 sites, and meshes that are about as dense. A learned potential proposed the defect's forms and the hops between them, some of several atoms at once, within about 4.5 Å of the boundary. An optimiser of ours then relaxed on r²SCAN's forces the forms that might be lowest, and the forms and saddles of the lowest routes, aiming at 0.03 eV/Å, on 4 k-points and with a Gaussian smearing of 0.25 eV. Those runs had no spin. Hops in which atoms pass from site to site in a ring round the cell were left out. Each relaxed hop was traced from end to end, in steps that move no atom by more than about 1 Å, so a short one may have no points but its ends and its top. No frequencies were calculated. Each energy is a single point on 20 k-points, with a search for lower electronic states, extrapolated from a smearing of 0.15 eV. There the program solves a few k-points and interpolates to the rest, and the search's trials take a coarser mesh. The other methods are such single points on r²SCAN's deciding structures, on 20 k-points, scaled to their own volume of Rh: PBEsol (480 eV, lengths × 0.9943) and RPBE (480 eV, lengths × 1.0142). Lengths, charges and moments are r²SCAN's. A route is a chain of hops that carries N on without end, at least partly along the named direction, and its migration barrier is its highest point over that defect's lowest form. Each activation energy counts from the lowest state in its own cell, so where the boundary binds the mover it can have a higher one than the crystal and still carry more. An activation energy adds the cost of forming that defect from the lowest state of N in the same cell, with the host's atoms taken from or given to the perfect crystal. N was made to travel only as an interstitial.", "known_errors": "In random cases without a gap, a second search, twice as hard and on another potential, changed the easiest direction's value by 0.03 eV on average (2% of the mean value), and by over 0.1 eV in 4 of 32, and the other direction's by 0.02 eV on average (1% of the mean value), and by over 0.1 eV in 3 of 32. In tests, mostly of metals' grain boundaries, a new search in a cell of about twice the area changed the easiest direction's value by 0.15 eV on average (8% of the mean value), and by over 0.1 eV in 7 of 12, and the other direction's by 0.13 eV on average (6% of the mean value), and by over 0.1 eV in 3 of 11. One ordered boundary or interface at 0 K isn't a real one, which is more disordered and has many routes.", "lab_check": "This sort missed its lab check, of activation energies in metals. Differences between guests in one metal were off by 0.41 eV, or 148% of their measured size. Differences between metals' self-diffusion were off by 0.50 eV, or 54% of their measured size. Most guests' measurements are of the triple product, which includes segregation, and were compared with the route's top over the guest in the perfect crystal. The median of three of our higher-energy boundaries stood for a polycrystal. Each was taken in its easiest direction, though a real polycrystal needs the harder ones too.", "clean_boundary": {"method": "r²SCAN", "crystal": "fcc", "sigma": 9, "disorientation_deg": 38.94, "energy_J_m2": 1.258, "excess_volume_A": 0.16, "work_of_separation_J_m2": 4.35, "roomiest_hole_radius_A": 2.01, "roomiest_hole_radius_in_the_bulk_A": 1.9, "repeat_in_coincidence_cells": 1, "found_by": "A search of 1,774 trials on interatomic potentials, ranked by the learned PET-MAD, varied the grains' slide, the boundary's number of atoms and its repeat, at the crystal's composition. r²SCAN relaxed the lowest candidates, and this is the lowest of those that ended soundly, or the simplest that ties with it. Another form lies within 3% of its energy."}, "in_the_perfect_crystal": [{"defect": "N on a site", "searched": {"PET-MAD": {"starts": 5, "forms": 2}, "r²SCAN": {"forms": 2}}, "forms": [{"form": "A", "N": {"neighbours_A": {"Rh": [1.96, 1.97, 1.97, 1.97, 1.97]}, "next_atom_beyond_those_A": 3.33, "Voronoi_volume_A3": 10.8, "from_the_nearest_Rh_site_A": 1.89, "Bader_charge_e": -0.85}, "over_the_lowest_form_eV": {"r²SCAN": 0.0}}], "lowest_form_over_the_lowest_state_of_N_here_eV": {"r²SCAN": 0.94, "PBEsol": 1.16, "RPBE": 0.86}}, {"defect": "N as an interstitial", "searched": {"PET-MAD": {"starts": 23, "forms": 2, "paths": 8}, "r²SCAN": {"forms": 2, "paths": 1}}, "forms": [{"form": "A", "N": {"neighbours_A": {"Rh": [2.0, 2.0, 2.0, 2.0, 2.0, 2.0]}, "next_atom_beyond_those_A": 3.35, "Voronoi_volume_A3": 8.0, "Bader_charge_e": -0.91}, "over_the_lowest_form_eV": {"r²SCAN": 0.0}}, {"form": "B", "N": {"neighbours_A": {"Rh": [1.86, 1.86, 1.86, 1.86]}, "next_atom_beyond_those_A": 3.18, "Voronoi_volume_A3": 9.7, "Bader_charge_e": -0.79}, "over_the_lowest_form_eV": {"r²SCAN": 0.11}}], "lowest_form_over_the_lowest_state_of_N_here_eV": {"r²SCAN": 0.0, "PBEsol": 0.0, "RPBE": 0.0}, "main_hops": [{"hop": 1, "between_forms": ["A", "B"], "atoms_that_move_A": [["N", 1.64]], "N_at_the_top": {"neighbours_A": {"Rh": [1.82, 1.82, 1.82]}, "next_atom_beyond_those_A": 2.45, "Voronoi_volume_A3": 9.1, "Bader_charge_e": -0.81}, "top_over_its_two_ends_eV": {"r²SCAN": [1.24, 1.13]}, "top_over_the_lowest_form_eV": {"r²SCAN": 1.24}}], "lowest_route_in_any_direction": {"hops_in_a_repeat": 2, "repeat_A": 2.69, "highest_hop": 1, "migration_barrier_eV": {"r²SCAN": 1.24, "PBEsol": 1.4, "RPBE": 1.13}}}], "at_the_boundary": [{"defect": "N on a site", "searched": {"PET-MAD": {"starts": 26, "forms": 11}, "r²SCAN": {"forms": 4}}, "forms": [{"form": "A", "N": {"height_A": 0.91, "neighbours_A": {"Rh": [1.97, 1.99, 1.99, 2.04, 2.04]}, "next_atom_beyond_those_A": 3.25, "Voronoi_volume_A3": 11.1, "from_the_nearest_Rh_site_A": 1.75, "Bader_charge_e": -0.85}, "over_the_lowest_form_eV": {"r²SCAN": 0.0}}], "lowest_form_over_the_lowest_state_of_N_here_eV": {"r²SCAN": 1.25, "PBEsol": 1.32, "RPBE": 1.18}}, {"defect": "N as an interstitial", "searched": {"PET-MAD": {"starts": 84, "forms": 31, "paths": 401}, "r²SCAN": {"forms": 14, "paths": 12, "further_tops_looked_at": 13}}, "forms": [{"form": "A", "N": {"height_A": 3.08, "neighbours_A": {"Rh": [1.88, 1.88, 1.9, 1.91]}, "next_atom_beyond_those_A": 3.1, "Voronoi_volume_A3": 10.2, "Bader_charge_e": -0.79}, "over_the_lowest_form_eV": {"r²SCAN": 0.0}}, {"form": "B", "N": {"height_A": 1.24, "neighbours_A": {"Rh": [1.9, 1.9, 1.97, 1.99]}, "next_atom_beyond_those_A": 2.5, "Voronoi_volume_A3": 9.6, "Bader_charge_e": -0.83}, "over_the_lowest_form_eV": {"r²SCAN": 0.43}}, {"form": "C", "N": {"height_A": 3.71, "neighbours_A": {"Rh": [1.9, 1.99, 1.99, 2.0, 2.0]}, "next_atom_beyond_those_A": 2.67, "Voronoi_volume_A3": 8.9, "Bader_charge_e": -0.85}, "over_the_lowest_form_eV": {"r²SCAN": 0.5}}, {"form": "D", "N": {"height_A": 0.1, "neighbours_A": {"Rh": [1.89, 1.91, 1.91, 1.94, 2.37]}, "next_atom_beyond_those_A": 3.02, "Voronoi_volume_A3": 9.6, "Bader_charge_e": -0.82}, "over_the_lowest_form_eV": {"r²SCAN": 0.71}}, {"form": "E", "N": {"height_A": 1.26, "neighbours_A": {"Rh": [1.87, 1.96, 1.96, 1.99, 1.99]}, "next_atom_beyond_those_A": 2.9, "Voronoi_volume_A3": 8.9, "Bader_charge_e": -0.86}, "over_the_lowest_form_eV": {"r²SCAN": 1.19}}, {"form": "F", "N": {"height_A": 1.79, "neighbours_A": {"Rh": [1.89, 1.95, 1.95, 1.99, 1.99]}, "next_atom_beyond_those_A": 2.86, "Voronoi_volume_A3": 8.8, "Bader_charge_e": -0.86}, "over_the_lowest_form_eV": {"r²SCAN": 1.2}}, {"form": "G", "N": {"height_A": 0.61, "neighbours_A": {"Rh": [1.86, 1.87, 1.87, 1.88]}, "next_atom_beyond_those_A": 2.98, "Voronoi_volume_A3": 9.7, "Bader_charge_e": -0.8}, "over_the_lowest_form_eV": {"r²SCAN": 1.22}}, {"form": "H", "N": {"height_A": 0.77, "neighbours_A": {"Rh": [1.82, 1.85, 1.86, 1.86]}, "next_atom_beyond_those_A": 2.92, "Voronoi_volume_A3": 9.6, "Bader_charge_e": -0.8}, "over_the_lowest_form_eV": {"r²SCAN": 1.59}}], "lowest_form_over_the_lowest_state_of_N_here_eV": {"r²SCAN": 0.0, "PBEsol": 0.0, "RPBE": 0.0}, "main_hops": [{"hop": 1, "between_forms": ["A", "C"], "atoms_that_move_A": [["N", 1.49]], "N_at_the_top": {"height_A": 3.4, "neighbours_A": {"Rh": [1.83, 1.87, 1.88]}, "next_atom_beyond_those_A": 2.47, "Voronoi_volume_A3": 9.8, "Bader_charge_e": -0.81}, "top_over_its_two_ends_eV": {"r²SCAN": [1.08, 0.58]}, "top_over_the_lowest_form_eV": {"r²SCAN": 1.08}}, {"hop": 2, "between_forms": ["D", "G"], "atoms_that_move_A": [["N", 1.73]], "N_at_the_top": {"height_A": 0.36, "neighbours_A": {"Rh": [1.85, 1.87, 1.9, 2.22, 2.27]}, "next_atom_beyond_those_A": 2.79, "Voronoi_volume_A3": 9.3, "Bader_charge_e": -0.84}, "top_over_its_two_ends_eV": {"r²SCAN": [0.98, 0.47]}, "top_over_the_lowest_form_eV": {"r²SCAN": 1.69}}, {"hop": 3, "between_forms": ["G", "F"], "atoms_that_move_A": [["N", 1.35]], "N_at_the_top": {"height_A": 1.17, "neighbours_A": {"Rh": [1.84, 1.85, 1.85]}, "next_atom_beyond_those_A": 2.37, "Voronoi_volume_A3": 9.8, "Bader_charge_e": -0.82}, "top_over_its_two_ends_eV": {"r²SCAN": [0.58, 0.61]}, "top_over_the_lowest_form_eV": {"r²SCAN": 1.8}}, {"hop": 4, "between_forms": ["D", "H"], "atoms_that_move_A": [["N", 1.7]], "N_at_the_top": {"height_A": 0.68, "neighbours_A": {"Rh": [1.84, 1.85, 1.85, 2.1, 2.23]}, "next_atom_beyond_those_A": 2.87, "Voronoi_volume_A3": 9.1, "Bader_charge_e": -0.84}, "top_over_its_two_ends_eV": {"r²SCAN": [1.13, 0.26]}, "top_over_the_lowest_form_eV": {"r²SCAN": 1.85}}, {"hop": 5, "between_forms": ["E", "B"], "atoms_that_move_A": [["N", 2.59]], "N_at_the_top": {"height_A": 0.33, "neighbours_A": {"Rh": [1.81, 1.83, 1.83]}, "next_atom_beyond_those_A": 2.64, "Voronoi_volume_A3": 10.6, "Bader_charge_e": -0.76}, "top_over_its_two_ends_eV": {"r²SCAN": [0.79, 1.55]}, "top_over_the_lowest_form_eV": {"r²SCAN": 1.98}}], "lowest_route_along_[1-10]": {"hops_in_a_repeat": 2, "repeat_A": {"[1-10]": 2.69, "[22-1]": 0.0}, "highest_hop": 1, "migration_barrier_eV": {"r²SCAN": 1.08, "PBEsol": 1.03, "RPBE": 0.97}}, "lowest_route_along_[22-1]": {"hops_in_a_repeat": 16, "repeat_A": {"[1-10]": 2.69, "[22-1]": 11.4}, "highest_hop": 5, "migration_barrier_eV": {"r²SCAN": 1.98, "PBEsol": 2.06, "RPBE": 1.78}}}], "result": {"in the perfect crystal": {"carried_in_r²SCAN_by": "N as an interstitial", "activation_energy_eV": {"r²SCAN": 1.24, "PBEsol": 1.4, "RPBE": 1.13}}, "along [1-10]": {"carried_in_r²SCAN_by": "N as an interstitial", "activation_energy_eV": {"r²SCAN": 1.08, "PBEsol": 1.03, "RPBE": 0.97}}, "along [22-1]": {"carried_in_r²SCAN_by": "N as an interstitial", "activation_energy_eV": {"r²SCAN": 1.98, "PBEsol": 2.06, "RPBE": 1.78}}, "segregation_energy_eV_negative_if_bound": {"r²SCAN": -1.24, "PBEsol": -1.08, "RPBE": -1.08}, "easiest_top_over_the_lowest_state_in_the_perfect_crystal_eV": {"r²SCAN": -0.17, "PBEsol": -0.05, "RPBE": -0.11}, "easiest_direction_less_the_perfect_crystal_eV": {"r²SCAN": -0.16, "PBEsol": -0.37, "RPBE": -0.17}, "agreement": "The methods agree on the sign. In r²SCAN, PBEsol and RPBE the activation energy is lower along the boundary. They span 0.21 eV, or 57% of the largest.", "with_the_segregation_energy_counted": {"about": "That difference plus the segregation energy is the change in the activation energy of the flux of N, while it's dilute and in equilibrium with the perfect crystal. A strongly bound one soon fills its sites, and then gains less.", "easiest_direction_less_the_perfect_crystal_eV": {"r²SCAN": -1.4, "PBEsol": -1.45, "RPBE": -1.25}, "agreement": "The methods agree on the sign. In r²SCAN, PBEsol and RPBE that flux has a lower activation energy along the boundary. They span 0.20 eV, or 14% of the largest."}, "log10_rates": {"about": "The common logarithm of (kT/h) exp(−E/kT), per second, with that activation energy as E. The prefactor is assumed, and entropies and correlation are left out, so it may be off by a few powers of ten.", "at_100_C": {"easiest direction": {"r²SCAN": -1.7, "PBEsol": -1.0, "RPBE": -0.2, "spread": 1.5}, "perfect crystal": {"r²SCAN": -3.9, "PBEsol": -6.0, "RPBE": -2.4, "spread": 3.6}}, "at_400_C": {"easiest direction": {"r²SCAN": 5.1, "PBEsol": 5.4, "RPBE": 5.9, "spread": 0.8}, "perfect crystal": {"r²SCAN": 3.9, "PBEsol": 2.7, "RPBE": 4.7, "spread": 2.0}}}}, "structures": {"of": "N as an interstitial, at the boundary, relaxed in r²SCAN", "cell_A": [[10.7498, 0.0, 0.0], [5.3749, 11.4019, 0.0], [0.0, 0.0, 24.5042]], "boundary_at_z_A": 12.25, "symbols": "Rh Rh Rh Rh Rh Rh Rh Rh Rh Rh Rh Rh Rh Rh Rh Rh Rh Rh Rh Rh Rh Rh Rh Rh Rh Rh Rh Rh Rh Rh Rh Rh Rh Rh Rh Rh Rh Rh Rh Rh Rh Rh Rh Rh Rh Rh Rh Rh Rh Rh Rh Rh Rh Rh Rh Rh Rh Rh Rh Rh Rh Rh Rh Rh Rh Rh Rh Rh Rh Rh Rh Rh Rh Rh Rh Rh Rh Rh Rh Rh Rh Rh Rh Rh Rh Rh Rh Rh Rh Rh Rh Rh Rh Rh Rh Rh Rh Rh Rh Rh Rh Rh Rh Rh Rh Rh Rh Rh Rh Rh Rh Rh Rh Rh Rh Rh Rh Rh Rh Rh Rh Rh Rh Rh Rh Rh Rh Rh Rh Rh Rh Rh Rh Rh Rh Rh Rh Rh Rh Rh Rh Rh Rh Rh Rh Rh Rh Rh Rh Rh Rh Rh Rh Rh Rh Rh Rh Rh Rh Rh Rh Rh Rh Rh Rh Rh Rh Rh Rh Rh Rh Rh Rh Rh Rh Rh Rh Rh Rh Rh Rh Rh Rh Rh Rh Rh Rh Rh Rh Rh Rh Rh Rh Rh Rh Rh Rh Rh Rh Rh Rh Rh Rh Rh Rh Rh Rh Rh Rh Rh Rh Rh Rh Rh Rh Rh N", "lowest_form_A": [[0.67, 2.84, 0.06], [0.67, 10.68, 0.66], [0.67, 6.33, 1.08], [2.02, 1.38, 1.73], [0.67, 7.08, 22.78], [2.02, 0.63, 23.42], [2.02, 4.98, 23.85], [2.02, 8.54, 24.44], [3.36, 2.84, 0.06], [3.36, 10.68, 0.66], [3.36, 6.33, 1.08], [4.7, 1.38, 1.73], [3.36, 7.08, 22.78], [4.7, 0.63, 23.42], [4.7, 4.98, 23.85], [4.7, 8.54, 24.44], [6.05, 2.84, 0.06], [6.05, 10.68, 0.66], [6.05, 6.33, 1.08], [7.39, 1.38, 1.73], [6.05, 7.08, 22.78], [7.39, 0.63, 23.42], [7.39, 4.98, 23.85], [7.39, 8.54, 24.44], [8.73, 2.84, 0.06], [8.73, 10.68, 0.66], [8.73, 6.33, 1.08], [10.08, 1.38, 1.73], [8.73, 7.08, 22.78], [10.08, 0.63, 23.42], [10.08, 4.98, 23.85], [10.08, 8.54, 24.44], [2.01, 4.12, 2.22], [0.67, 8.62, 2.24], [0.67, 11.06, 3.19], [2.02, 6.62, 3.37], [0.67, 2.27, 3.84], [2.02, 9.17, 4.43], [0.67, 4.73, 4.64], [2.02, 0.38, 5.32], [0.67, 7.22, 5.61], [2.02, 2.86, 6.12], [0.67, 9.88, 6.61], [2.01, 5.33, 6.91], [0.67, 0.99, 7.58], [2.01, 7.94, 7.79], [0.67, 3.44, 8.4], [2.02, 10.49, 8.85], [0.67, 6.05, 9.05], [0.67, 8.49, 9.99], [2.02, 1.59, 10.0], [2.01, 4.33, 10.52], [0.67, 10.8, 11.14], [0.67, 6.44, 11.59], [0.67, 2.82, 12.16], [2.0, 8.61, 12.25], [2.02, 0.69, 12.92], [2.0, 5.0, 13.27], [0.67, 10.0, 13.99], [0.64, 7.28, 14.49], [2.01, 2.75, 14.48], [2.01, 0.32, 15.46], [0.68, 4.78, 15.61], [2.0, 9.13, 16.12], [0.67, 2.23, 16.69], [2.0, 6.66, 16.92], [0.67, 11.02, 17.59], [2.02, 4.17, 17.87], [0.66, 8.55, 18.39], [2.02, 1.54, 18.89], [0.67, 6.07, 19.18], [2.01, 10.43, 19.86], [0.67, 3.47, 20.06], [2.01, 7.97, 20.67], [0.67, 0.92, 21.13], [2.01, 5.36, 21.32], [2.02, 2.92, 22.27], [0.67, 9.82, 22.28], [4.7, 4.12, 2.22], [3.36, 8.62, 2.24], [3.36, 11.06, 3.19], [4.7, 6.62, 3.37], [3.36, 2.27, 3.84], [4.7, 9.17, 4.43], [3.36, 4.73, 4.64], [4.7, 0.38, 5.32], [3.36, 7.23, 5.61], [4.7, 2.86, 6.11], [3.36, 9.88, 6.61], [4.7, 5.33, 6.91], [3.36, 0.99, 7.58], [4.7, 7.94, 7.79], [3.36, 3.44, 8.4], [4.7, 10.49, 8.85], [3.36, 6.05, 9.03], [3.36, 8.49, 9.97], [4.7, 1.59, 9.99], [4.7, 4.33, 10.51], [3.36, 10.8, 11.14], [3.36, 6.43, 11.57], [3.36, 2.82, 12.16], [4.7, 8.62, 12.24], [4.7, 0.69, 12.92], [4.7, 4.98, 13.25], [3.35, 10.02, 13.97], [3.24, 7.2, 14.21], [4.7, 2.74, 14.48], [4.7, 0.32, 15.46], [3.35, 4.75, 15.6], [4.7, 9.24, 16.18], [3.36, 2.23, 16.69], [4.7, 6.6, 17.0], [3.35, 11.05, 17.6], [4.7, 4.16, 17.89], [3.33, 8.56, 18.42], [4.7, 1.52, 18.88], [3.35, 6.07, 19.2], [4.7, 10.43, 19.86], [3.36, 3.47, 20.07], [4.7, 7.97, 20.67], [3.36, 0.92, 21.14], [4.7, 5.36, 21.32], [4.7, 2.92, 22.27], [3.36, 9.83, 22.29], [7.39, 4.12, 2.22], [6.05, 8.62, 2.24], [6.05, 11.06, 3.19], [7.39, 6.62, 3.37], [6.05, 2.27, 3.84], [7.39, 9.17, 4.43], [6.05, 4.73, 4.64], [7.39, 0.38, 5.32], [6.05, 7.23, 5.61], [7.39, 2.86, 6.12], [6.05, 9.88, 6.61], [7.39, 5.33, 6.91], [6.05, 0.99, 7.58], [7.39, 7.94, 7.79], [6.05, 3.44, 8.4], [7.39, 10.49, 8.85], [6.05, 6.05, 9.03], [6.05, 8.49, 9.97], [7.39, 1.59, 10.0], [7.39, 4.33, 10.52], [6.05, 10.8, 11.14], [6.04, 6.43, 11.57], [6.05, 2.82, 12.16], [7.4, 8.61, 12.25], [7.39, 0.69, 12.92], [7.41, 5.0, 13.27], [6.05, 10.02, 13.97], [6.17, 7.2, 14.21], [7.39, 2.75, 14.48], [7.39, 0.32, 15.46], [6.06, 4.75, 15.6], [7.41, 9.13, 16.12], [6.04, 2.23, 16.69], [7.4, 6.66, 16.92], [6.06, 11.04, 17.6], [7.38, 4.17, 17.87], [6.07, 8.56, 18.42], [7.38, 1.54, 18.89], [6.06, 6.07, 19.2], [7.39, 10.43, 19.86], [6.04, 3.47, 20.07], [7.39, 7.96, 20.67], [6.04, 0.92, 21.14], [7.4, 5.36, 21.32], [7.39, 2.92, 22.27], [6.05, 9.83, 22.29], [10.08, 4.12, 2.22], [8.73, 8.62, 2.24], [8.73, 11.06, 3.19], [10.08, 6.62, 3.36], [8.73, 2.27, 3.84], [10.08, 9.17, 4.43], [8.73, 4.73, 4.64], [10.08, 0.38, 5.32], [8.74, 7.22, 5.61], [10.08, 2.86, 6.12], [8.73, 9.88, 6.61], [10.08, 5.33, 6.92], [8.73, 0.99, 7.58], [10.08, 7.94, 7.79], [8.74, 3.44, 8.4], [10.08, 10.49, 8.85], [8.74, 6.05, 9.05], [8.74, 8.49, 9.99], [10.08, 1.59, 9.99], [10.08, 4.34, 10.53], [8.74, 10.8, 11.14], [8.74, 6.44, 11.59], [8.74, 2.82, 12.16], [10.08, 8.59, 12.29], [10.08, 0.7, 12.92], [10.08, 5.06, 13.31], [8.73, 10.0, 13.99], [8.76, 7.28, 14.49], [10.08, 2.77, 14.48], [10.08, 0.34, 15.46], [8.73, 4.78, 15.61], [10.08, 9.12, 16.11], [8.73, 2.24, 16.69], [10.08, 6.67, 16.9], [8.73, 11.02, 17.59], [10.08, 4.17, 17.87], [8.74, 8.55, 18.39], [10.08, 1.53, 18.88], [8.74, 6.07, 19.18], [10.08, 10.42, 19.87], [8.73, 3.47, 20.06], [10.08, 7.97, 20.67], [8.73, 0.92, 21.13], [10.08, 5.36, 21.31], [10.08, 2.92, 22.26], [8.73, 9.82, 22.28], [4.7, 7.53, 15.34]], "top_of_the_easiest_route_A": [[0.67, 2.84, 0.06], [0.67, 10.68, 0.66], [0.67, 6.33, 1.08], [2.02, 1.38, 1.73], [0.67, 7.08, 22.78], [2.02, 0.63, 23.42], [2.02, 4.98, 23.85], [2.02, 8.54, 24.44], [3.36, 2.84, 0.06], [3.36, 10.68, 0.66], [3.36, 6.33, 1.08], [4.7, 1.38, 1.73], [3.36, 7.08, 22.78], [4.7, 0.63, 23.42], [4.7, 4.98, 23.85], [4.7, 8.54, 24.44], [6.05, 2.84, 0.06], [6.05, 10.68, 0.66], [6.05, 6.33, 1.08], [7.39, 1.38, 1.73], [6.05, 7.08, 22.78], [7.39, 0.63, 23.42], [7.39, 4.98, 23.85], [7.39, 8.54, 24.44], [8.73, 2.84, 0.06], [8.73, 10.68, 0.66], [8.73, 6.33, 1.08], [10.08, 1.38, 1.73], [8.73, 7.08, 22.78], [10.08, 0.63, 23.42], [10.08, 4.98, 23.85], [10.08, 8.54, 24.44], [2.01, 4.12, 2.22], [0.67, 8.62, 2.23], [0.67, 11.06, 3.19], [2.01, 6.62, 3.36], [0.67, 2.27, 3.84], [2.01, 9.16, 4.43], [0.66, 4.73, 4.64], [2.01, 0.38, 5.32], [0.66, 7.22, 5.61], [2.01, 2.85, 6.11], [0.66, 9.88, 6.61], [2.0, 5.32, 6.9], [0.66, 0.98, 7.58], [2.0, 7.94, 7.78], [0.66, 3.44, 8.4], [2.01, 10.49, 8.85], [0.66, 6.04, 9.04], [0.65, 8.49, 9.98], [2.0, 1.58, 9.99], [2.0, 4.32, 10.51], [0.66, 10.8, 11.13], [0.65, 6.44, 11.58], [0.65, 2.8, 12.15], [1.98, 8.62, 12.22], [2.01, 0.68, 12.92], [1.98, 4.95, 13.22], [0.67, 10.0, 13.98], [0.57, 7.28, 14.46], [2.0, 2.74, 14.48], [2.01, 0.32, 15.46], [0.67, 4.78, 15.6], [2.0, 9.14, 16.13], [0.68, 2.24, 16.69], [1.99, 6.66, 16.94], [0.68, 11.02, 17.58], [2.02, 4.17, 17.87], [0.66, 8.55, 18.4], [2.03, 1.55, 18.89], [0.67, 6.07, 19.18], [2.01, 10.43, 19.87], [0.67, 3.47, 20.06], [2.01, 7.97, 20.68], [0.68, 0.93, 21.13], [2.01, 5.36, 21.32], [2.02, 2.92, 22.27], [0.67, 9.82, 22.29], [4.7, 4.12, 2.22], [3.36, 8.62, 2.23], [3.36, 11.06, 3.19], [4.7, 6.62, 3.37], [3.36, 2.27, 3.84], [4.7, 9.16, 4.43], [3.35, 4.72, 4.64], [4.7, 0.38, 5.32], [3.35, 7.22, 5.61], [4.7, 2.85, 6.11], [3.35, 9.88, 6.61], [4.7, 5.32, 6.9], [3.35, 0.98, 7.58], [4.7, 7.94, 7.79], [3.35, 3.44, 8.39], [4.7, 10.49, 8.85], [3.35, 6.04, 9.0], [3.35, 8.49, 9.96], [4.69, 1.58, 9.99], [4.7, 4.33, 10.51], [3.35, 10.8, 11.13], [3.35, 6.41, 11.53], [3.35, 2.81, 12.15], [4.69, 8.6, 12.25], [4.69, 0.69, 12.91], [4.69, 4.99, 13.26], [3.34, 10.02, 13.95], [3.18, 7.14, 14.05], [4.7, 2.74, 14.48], [4.7, 0.32, 15.45], [3.34, 4.74, 15.59], [4.73, 9.24, 16.17], [3.36, 2.22, 16.69], [4.72, 6.61, 16.99], [3.36, 11.05, 17.61], [4.71, 4.16, 17.89], [3.34, 8.57, 18.45], [4.71, 1.52, 18.88], [3.36, 6.06, 19.21], [4.71, 10.43, 19.87], [3.36, 3.47, 20.07], [4.71, 7.97, 20.68], [3.36, 0.92, 21.14], [4.71, 5.36, 21.32], [4.7, 2.92, 22.27], [3.36, 9.83, 22.29], [7.39, 4.12, 2.21], [6.04, 8.62, 2.23], [6.04, 11.06, 3.19], [7.39, 6.62, 3.36], [6.04, 2.27, 3.84], [7.38, 9.16, 4.43], [6.04, 4.72, 4.64], [7.38, 0.38, 5.31], [6.04, 7.22, 5.61], [7.38, 2.85, 6.12], [6.04, 9.88, 6.61], [7.38, 5.32, 6.91], [6.04, 0.98, 7.58], [7.38, 7.94, 7.79], [6.04, 3.44, 8.4], [7.38, 10.48, 8.86], [6.04, 6.05, 9.04], [6.04, 8.48, 9.98], [7.38, 1.58, 10.0], [7.38, 4.33, 10.52], [6.04, 10.79, 11.14], [6.04, 6.43, 11.59], [6.04, 2.82, 12.16], [7.38, 8.57, 12.29], [7.38, 0.7, 12.91], [7.38, 5.06, 13.31], [6.04, 10.02, 13.96], [6.02, 7.25, 14.37], [7.38, 2.76, 14.48], [7.39, 0.33, 15.45], [6.04, 4.75, 15.6], [7.4, 9.13, 16.12], [6.04, 2.23, 16.69], [7.39, 6.67, 16.92], [6.06, 11.05, 17.61], [7.38, 4.17, 17.87], [6.08, 8.57, 18.44], [7.39, 1.53, 18.88], [6.06, 6.08, 19.21], [7.4, 10.43, 19.87], [6.05, 3.46, 20.07], [7.4, 7.96, 20.67], [6.05, 0.92, 21.13], [7.4, 5.35, 21.33], [7.39, 2.92, 22.27], [6.05, 9.83, 22.29], [10.07, 4.12, 2.22], [8.73, 8.62, 2.23], [8.73, 11.06, 3.19], [10.07, 6.62, 3.36], [8.73, 2.27, 3.84], [10.07, 9.16, 4.43], [8.73, 4.73, 4.64], [10.07, 0.38, 5.32], [8.73, 7.22, 5.61], [10.07, 2.85, 6.12], [8.73, 9.88, 6.61], [10.07, 5.32, 6.91], [8.73, 0.98, 7.58], [10.07, 7.94, 7.79], [8.72, 3.44, 8.4], [10.07, 10.49, 8.85], [8.72, 6.04, 9.05], [8.72, 8.48, 9.99], [10.07, 1.58, 9.99], [10.07, 4.33, 10.52], [8.72, 10.78, 11.15], [8.72, 6.43, 11.59], [8.72, 2.84, 12.17], [10.06, 8.58, 12.29], [10.06, 0.7, 12.92], [10.06, 5.06, 13.31], [8.72, 10.0, 13.99], [8.68, 7.27, 14.47], [10.07, 2.77, 14.48], [10.08, 0.34, 15.46], [8.73, 4.77, 15.62], [10.08, 9.12, 16.1], [8.73, 2.24, 16.69], [10.08, 6.66, 16.9], [8.74, 11.02, 17.59], [10.08, 4.17, 17.87], [8.74, 8.55, 18.39], [10.08, 1.54, 18.89], [8.74, 6.07, 19.18], [10.08, 10.42, 19.86], [8.74, 3.47, 20.06], [10.07, 7.97, 20.67], [8.73, 0.92, 21.14], [10.08, 5.36, 21.31], [10.08, 2.92, 22.26], [8.74, 9.82, 22.29], [3.9, 7.64, 15.65]]}, "run_times": ["search for forms and paths on the learned potential PET-MAD, 19 runs (108 to 217 atoms): 1 to 3,398 s each on 8 vCPUs (AMD EPYC, AMD EPYC 9755, Intel Xeon).", "search for forms and paths on the learned potential PET-MAD, 3 runs (108 to 217 atoms): 20 to 5,481 s each on 16 vCPUs (AMD EPYC, Intel Xeon 6975P-C, Intel Xeon Platinum 8259CL).", "r²SCAN relaxations of forms, paths and saddles in the DFT code, 41 runs (216 to 217 atoms): 150 to 6,166 s each on 16 vCPUs (AMD EPYC, AMD EPYC 9755, Intel Xeon, Intel Xeon 6975P-C, Intel Xeon Platinum 8259CL).", "force constants on the learned potential PET-MAD, from which DFT's optimiser starts, 2 runs (108 to 216 atoms): 39 to 104 s each on 8 vCPUs (AMD EPYC 9755).", "r²SCAN relaxations of forms, paths and saddles in the DFT code, 2 runs (108 to 216 atoms): 15 to 16 s each on one H100.", "r²SCAN single point, with a search for lower electronic states, in the DFT code, 19 runs (108 to 217 atoms): 38 to 120 s each on one H100.", "PBEsol stresses of the perfect crystal, for its lattice, in the DFT code (1 atoms): 6 s on 16 vCPUs (AMD EPYC).", "PBEsol single point, with a search for lower electronic states, in the DFT code, 6 runs (108 to 217 atoms): 25 to 47 s each on one H100.", "RPBE stresses of the perfect crystal, for its lattice, in the DFT code (1 atoms): 5 s on 16 vCPUs (AMD EPYC).", "RPBE single point, with a search for lower electronic states, in the DFT code, 6 runs (108 to 217 atoms): 34 to 53 s each on one H100.", "r²SCAN single point, with a search for lower electronic states, in the DFT code (216 atoms): 1,456 s on 32 vCPUs (AMD EPYC).", "r²SCAN relaxations of forms, paths and saddles in the DFT code, 4 runs (108 to 109 atoms): 277 to 418 s each on 8 vCPUs (AMD EPYC, Intel Xeon).", "PBEsol single point, with a search for lower electronic states, in the DFT code, 2 runs (109 atoms): 154 to 305 s each on 16 vCPUs (AMD EPYC).", "RPBE single point, with a search for lower electronic states, in the DFT code, 2 runs (109 atoms): 165 to 391 s each on 16 vCPUs (AMD EPYC, Intel Xeon).", "PBEsol single point, with a search for lower electronic states, in the DFT code (108 atoms): 21 s on one H200.", "RPBE single point, with a search for lower electronic states, in the DFT code (108 atoms): 22 s on one H200."]}